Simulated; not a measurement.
{"material": "Fd-3m C(110) on Pbam Pb₃O₄(100)", "family": "junctions of semiconductors and insulators", "design": {"substrate": "Pb3O4", "film": "C", "fit": 1}, "method": "One abrupt interface between two stoichiometric slabs in vacuum, at 0 K, with the film strained to the substrate. Indices are on the axes of each space group's standard setting. Each crystal was relaxed beforehand in r²SCAN+rVV10 in VASP. The learned potential PET-MAD ranked its faces and endings, and with D3 chose the arrangement, and but for magnetic metals and some other magnets set the film's thinning and inner displacements and each slab's far face, which DFT holds as they are. r²SCAN+rVV10 in our DFT code (PAW, 480 eV, dipole correction) relaxed up to 6 Å on each side of the interface, and the same atoms of each slab alone, for up to three pairs of endings. The values are those of the pair with the highest work of separation less the cost of its two cuts, which is the potential's less what the bare slabs gain in DFT. A bare slab of diamond, Si, Ge or SiC is then run again, as a single point, from alternating spins on its atoms that lack a fourth neighbour. If that lowers it by over 0.02 J/m², the joined cell is run from the same start. A cell that spin lowers by over 0.005 J/m², and leaves with a force of over 0.3 eV/Å, is relaxed again with it, and each cell's lowest state counts. That is done for the first pair of endings, and for any other that trails it by less than the first's bare slabs gain plus 0.15 J/m², and their ranking then counts each joined cell's gain too. Band edges are those of the unstrained bulk crystals in HSE06, plus any spin–orbit shift, lined up by the atoms' potentials in each slab's middle, and followed to the interface along any field there. The spin–orbit shifts of Pb₃O₄ are HSE06's own, on that build. They're how far the whole zone's edges move, against the mean potential, when the coupling is turned on.", "check_against_measurements": {"summary": "The valence offsets were compared with published measurements on 103 pairs, whatever face was measured, and the conduction offsets on 40, many of them derived from measured gaps. They were 0.91 and 0.93 eV off (root mean square). Half of the valence offsets were within 0.38 eV, but 19 missed by over 1 eV, and the worst by 3.9 eV. Sorted afterwards, those with a face that is said to be made neutral by a partly filled plane, or with a warning of a field, did no better than predicting no change, and those with a gap of over 6 eV were about 1.2 eV off. The work and the dipole are unchecked. About a fifth of the library was added after this comparison: most of its magnets, ordered alloys and semimetals, every crystal of over 24 atoms, and those with Pr, Nd or a noble gas.", "properties": {"valence offset": {"bar": "missed, with a mean error in a change of 0.92 eV, against a bar of 0.35 and 1.76 for predicting no change", "least_change_taken_as_resolved": "0.95 eV"}, "conduction offset": {"bar": "missed, with a mean error in a change of 0.70 eV, against a bar of 0.35 and 1.42 for predicting no change", "least_change_taken_as_resolved": "0.95 eV"}}}, "known_limit": "Our DFT code often warns that a k-mesh, which is shifted off Γ, lacks the crystal's symmetry. For 107 bulk crystals with that warning, the HSE06 gaps were within 0.1 eV of VASP's. Its effect on the slabs is untested.", "warnings": ["Nothing tests how far the two crystals would react in time, or whether this interface could be grown. Other faces, endings or oxygen contents can give very different values."], "caution": "Some of these results are doubtful; see the notes after them.", "substrate": {"formula": "Pb3O4", "space_group": "Pbam", "lattice_lengths_A": [6.808, 9.883, 3.439], "face": "(100)", "cells_in_the_ending": 1, "outer_planes_before_relaxing": "O₂, Pb₃ at 1.1 Å, O₂ at 2.2 Å", "on_the_relaxed_bare_face": "each element's outermost atom lies at a depth of 0.0 Å for O and 0.9 Å for Pb", "hse06_gap_eV": 1.72, "r2scan_rvv10_gap_without_spin_orbit_coupling_eV": 1.23, "spin_orbit_coupling_included": true, "bare_ionisation_energy_eV": 6.45, "bare_electron_affinity_eV": 4.73}, "film": {"formula": "C", "space_group": "Fd-3m", "lattice_lengths_A": [3.559, 3.559, 3.559], "face": "(110)", "cells_in_the_ending": 1, "outer_planes_before_relaxing": "C₂, C₂ at 1.3 Å, C₂ at 2.5 Å", "note": "The lattice lengths are the unstrained crystal's, and the bare levels the strained film's.", "hse06_gap_eV": 5.3, "r2scan_rvv10_gap_without_spin_orbit_coupling_eV": 4.34, "spin_orbit_coupling_included": false, "bare_ionisation_energy_eV": 6.42, "bare_electron_affinity_eV": 1.12}, "fit": "4 cells of C(110) on 1 of Pb₃O₄(100), with [001] along [001], in 34.0 Å² and 145 atoms; the film is strained by −1.8% and −3.4% in the plane and +0.5% along its normal", "values": {"valence_offset_eV": -0.01, "conduction_offset_eV": 3.58, "work_of_separation_J_per_m2": 1.88, "shortest_distance_across_A": 1.38, "interface_dipole_eV": -0.04, "alignment": "between types I and II, as the two valence edges are nearly level"}, "standard_errors": {}, "definitions": {"valence_offset_eV": "The film's valence edge less the substrate's.", "conduction_offset_eV": "The film's conduction edge less the substrate's.", "work_of_separation_J_per_m2": "The energy to part the interface into two relaxed slabs, with the film still strained.", "shortest_distance_across_A": "The shortest distance between an atom of the substrate and one of the film.", "interface_dipole_eV": "How far joining raises the film's levels against the substrate's, from where a common vacuum level puts them."}, "search": ["the learned potential PET-MAD, with D3's dispersion, relaxed 32 placings, and has a work of separation of 2.39 J/m² for this one", "Pb₃O₄ ends, before relaxing and in one cell of its face, in O₂, Pb₃ at 1.1 Å, O₂ at 2.2 Å", "C ends, before relaxing and in one cell of its face, in C₂, C₂ at 1.3 Å, C₂ at 2.5 Å", "the far face of C, away from the interface, is capped with hydrogen, which the count of atoms includes"], "other_endings": [], "bonding": "shortest distance across 1.38 Å (C–O, the film's atom first); contacts within 1.17 times their covalent radii and 0.7 Å of both atoms' shortest: C–O 5.9 per nm² at 1.38–1.40 Å", "structure": {"cell_A": [[3.439, 0.0, 0.0], [0.0, 9.883, 0.0], [0.0, 0.0, 51.2]], "symbols": "O O Pb Pb Pb O O O O Pb Pb Pb O O O O Pb Pb Pb O O O O Pb Pb Pb O O O O Pb Pb Pb O O O O Pb Pb Pb O O O O Pb Pb Pb O O C C C C C C C C C C C C C C C C C C C C C C H H C C C C C C C C C C C C C C C C C C C C C C H H C C C C C C C C C C C C C C C C C C C C C C H H C C C C C C C C C C C C C C C C C C C C C C H H", "substrate_atoms": 49, "positions_from_the_learned_potential_A": [[1.72, 1.01, 6.85], [0.0, 8.01, 6.88], [1.72, 3.1, 7.9], [0.0, 0.05, 7.77], [1.72, 6.94, 7.86], [0.0, 1.98, 8.9], [1.72, 8.99, 8.95], [1.72, 4.05, 10.14], [3.44, 6.85, 10.23], [1.72, 1.83, 11.23], [0.0, 4.95, 11.26], [1.72, 8.05, 11.26], [0.0, 3.03, 12.26], [1.72, 5.83, 12.36], [1.72, 0.89, 13.55], [0.0, 7.97, 13.64], [1.72, 3.09, 14.6], [0.0, 0.0, 14.66], [1.72, 6.79, 14.71], [0.0, 1.91, 15.67], [1.72, 8.99, 15.76], [1.72, 4.05, 16.95], [0.0, 6.85, 17.05], [1.72, 1.85, 18.01], [0.0, 4.94, 18.06], [1.72, 8.04, 18.11], [0.0, 3.03, 19.07], [1.72, 5.83, 19.17], [1.72, 0.89, 20.36], [0.0, 7.97, 20.45], [1.72, 3.09, 21.41], [0.0, 0.0, 21.46], [1.72, 6.79, 21.52], [0.0, 1.91, 22.47], [1.72, 8.99, 22.57], [1.72, 4.05, 23.76], [0.0, 6.85, 23.86], [1.71, 1.86, 24.83], [0.0, 4.95, 24.81], [1.73, 8.03, 24.91], [0.0, 3.1, 25.93], [1.72, 5.78, 25.93], [1.71, 1.18, 27.23], [3.38, 7.78, 27.29], [1.98, 3.24, 28.06], [0.02, 0.02, 28.3], [1.63, 6.58, 28.22], [0.31, 2.33, 29.55], [1.53, 8.48, 29.66], [3.11, 2.39, 43.45], [2.27, 1.15, 43.45], [1.4, 1.15, 42.2], [0.54, 2.39, 42.2], [3.12, 2.39, 40.94], [2.26, 1.15, 40.94], [1.4, 1.15, 39.68], [0.54, 2.39, 39.68], [3.12, 2.39, 38.42], [2.26, 1.15, 38.42], [1.4, 1.15, 37.15], [0.54, 2.39, 37.15], [3.12, 2.39, 35.89], [2.26, 1.15, 35.89], [1.4, 1.15, 34.62], [0.54, 2.39, 34.62], [3.11, 2.39, 33.35], [2.25, 1.15, 33.37], [1.37, 1.16, 32.08], [0.54, 2.39, 32.09], [3.07, 2.39, 30.76], [2.33, 1.13, 30.96], [0.28, 2.39, 44.35], [1.66, 1.15, 44.35], [3.11, 4.86, 43.45], [2.27, 3.62, 43.45], [1.4, 3.62, 42.2], [0.54, 4.86, 42.2], [3.12, 4.86, 40.94], [2.26, 3.62, 40.94], [1.4, 3.62, 39.68], [0.54, 4.86, 39.68], [3.12, 4.86, 38.42], [2.26, 3.62, 38.42], [1.4, 3.62, 37.15], [0.54, 4.86, 37.15], [3.12, 4.86, 35.89], [2.26, 3.62, 35.89], [1.4, 3.62, 34.62], [0.54, 4.86, 34.62], [3.12, 4.86, 33.36], [2.25, 3.62, 33.36], [1.39, 3.62, 32.07], [0.57, 4.86, 32.07], [3.04, 4.85, 30.93], [2.32, 3.65, 30.9], [0.28, 4.86, 44.35], [1.66, 3.62, 44.35], [3.11, 7.33, 43.45], [2.27, 6.09, 43.45], [1.4, 6.09, 42.2], [0.54, 7.33, 42.2], [3.12, 7.33, 40.94], [2.26, 6.09, 40.94], [1.4, 6.09, 39.68], [0.54, 7.33, 39.68], [3.12, 7.33, 38.42], [2.26, 6.09, 38.42], [1.4, 6.09, 37.15], [0.54, 7.33, 37.15], [3.12, 7.33, 35.89], [2.26, 6.09, 35.89], [1.4, 6.09, 34.62], [0.54, 7.33, 34.62], [3.12, 7.33, 33.37], [2.26, 6.09, 33.36], [1.39, 6.09, 32.08], [0.56, 7.33, 32.1], [3.05, 7.31, 30.99], [2.36, 6.11, 30.9], [0.28, 7.33, 44.35], [1.66, 6.09, 44.35], [3.11, 9.8, 43.45], [2.27, 8.57, 43.45], [1.4, 8.57, 42.2], [0.54, 9.8, 42.2], [3.12, 9.8, 40.94], [2.26, 8.57, 40.94], [1.4, 8.57, 39.68], [0.54, 9.8, 39.68], [3.12, 9.8, 38.42], [2.26, 8.57, 38.42], [1.4, 8.57, 37.15], [0.54, 9.8, 37.15], [3.12, 9.8, 35.89], [2.26, 8.57, 35.89], [1.4, 8.57, 34.62], [0.54, 9.8, 34.62], [3.12, 9.8, 33.36], [2.26, 8.57, 33.36], [1.4, 8.57, 32.11], [0.55, 9.79, 32.08], [3.02, 9.82, 30.91], [2.28, 8.54, 30.79], [0.28, 9.8, 44.35], [1.66, 8.56, 44.35]], "relaxed_positions_A": [[1.72, 1.01, 6.85], [0.0, 8.01, 6.88], [1.72, 3.1, 7.9], [0.0, 0.05, 7.77], [1.72, 6.94, 7.86], [0.0, 1.98, 8.9], [1.72, 8.99, 8.95], [1.72, 4.05, 10.14], [3.44, 6.85, 10.23], [1.72, 1.83, 11.23], [0.0, 4.95, 11.26], [1.72, 8.05, 11.26], [0.0, 3.03, 12.26], [1.72, 5.83, 12.36], [1.72, 0.89, 13.55], [0.0, 7.97, 13.64], [1.72, 3.09, 14.6], [0.0, 0.0, 14.66], [1.72, 6.79, 14.71], [0.0, 1.91, 15.67], [1.72, 8.99, 15.76], [1.72, 4.05, 16.95], [0.0, 6.85, 17.05], [1.72, 1.85, 18.01], [0.0, 4.94, 18.06], [1.72, 8.04, 18.11], [0.0, 3.03, 19.07], [1.72, 5.83, 19.17], [1.72, 0.89, 20.36], [0.0, 7.97, 20.45], [1.72, 3.09, 21.41], [0.0, 0.0, 21.46], [1.72, 6.79, 21.52], [0.0, 1.91, 22.47], [1.72, 8.99, 22.57], [1.72, 4.05, 23.76], [0.0, 6.85, 23.86], [1.71, 1.85, 24.89], [-0.0, 4.95, 24.81], [1.74, 8.0, 24.95], [0.01, 3.11, 25.92], [1.71, 5.8, 25.92], [1.79, 1.22, 27.23], [3.32, 7.74, 27.28], [2.18, 3.18, 28.1], [0.08, -0.02, 28.35], [1.58, 6.59, 28.23], [0.41, 2.35, 29.71], [1.61, 8.46, 29.79], [3.19, 2.34, 43.63], [2.35, 1.11, 43.63], [1.48, 1.11, 42.39], [0.62, 2.34, 42.39], [3.2, 2.34, 41.12], [2.33, 1.11, 41.12], [1.48, 1.11, 39.86], [0.61, 2.34, 39.86], [3.2, 2.34, 38.6], [2.33, 1.11, 38.6], [1.48, 1.11, 37.33], [0.61, 2.34, 37.33], [3.2, 2.34, 36.07], [2.33, 1.11, 36.07], [1.48, 1.11, 34.81], [0.61, 2.34, 34.8], [3.19, 2.34, 33.53], [2.33, 1.11, 33.54], [1.46, 1.11, 32.26], [0.62, 2.34, 32.26], [3.17, 2.35, 30.94], [2.39, 1.09, 31.1], [0.36, 2.34, 44.53], [1.74, 1.11, 44.53], [3.19, 4.81, 43.63], [2.35, 3.58, 43.63], [1.48, 3.58, 42.39], [0.62, 4.81, 42.39], [3.2, 4.81, 41.12], [2.33, 3.58, 41.12], [1.48, 3.58, 39.86], [0.61, 4.81, 39.86], [3.2, 4.81, 38.6], [2.33, 3.58, 38.6], [1.48, 3.58, 37.33], [0.61, 4.81, 37.33], [3.2, 4.81, 36.07], [2.33, 3.58, 36.07], [1.48, 3.58, 34.81], [0.61, 4.81, 34.8], [3.2, 4.81, 33.54], [2.34, 3.58, 33.55], [1.47, 3.57, 32.26], [0.64, 4.81, 32.26], [3.12, 4.81, 31.1], [2.39, 3.6, 31.11], [0.36, 4.81, 44.53], [1.74, 3.58, 44.53], [3.19, 7.28, 43.63], [2.35, 6.05, 43.63], [1.48, 6.05, 42.39], [0.62, 7.28, 42.39], [3.2, 7.28, 41.12], [2.33, 6.05, 41.12], [1.48, 6.05, 39.86], [0.61, 7.28, 39.86], [3.2, 7.28, 38.6], [2.33, 6.05, 38.6], [1.48, 6.05, 37.33], [0.61, 7.28, 37.33], [3.2, 7.28, 36.07], [2.33, 6.05, 36.07], [1.48, 6.05, 34.81], [0.61, 7.28, 34.8], [3.2, 7.28, 33.55], [2.34, 6.05, 33.54], [1.46, 6.05, 32.26], [0.63, 7.29, 32.27], [3.14, 7.27, 31.13], [2.42, 6.05, 31.1], [0.36, 7.29, 44.53], [1.74, 6.05, 44.53], [3.19, 9.76, 43.63], [2.35, 8.52, 43.63], [1.48, 8.52, 42.39], [0.62, 9.76, 42.39], [3.2, 9.76, 41.12], [2.33, 8.52, 41.12], [1.48, 8.52, 39.86], [0.61, 9.76, 39.86], [3.2, 9.76, 38.6], [2.33, 8.52, 38.6], [1.48, 8.52, 37.33], [0.61, 9.76, 37.33], [3.2, 9.76, 36.07], [2.33, 8.52, 36.07], [1.48, 8.52, 34.81], [0.61, 9.76, 34.8], [3.2, 9.76, 33.54], [2.34, 8.52, 33.54], [1.48, 8.52, 32.27], [0.63, 9.75, 32.26], [3.12, 9.76, 31.1], [2.35, 8.5, 30.96], [0.36, 9.76, 44.53], [1.74, 8.52, 44.53]], "largest_force_eV_per_A": 0.089}, "spins_of_the_dangling_bonds": ["from a start with alternating spins, and in our DFT code's spheres, the 8 atoms with dangling bonds on C's joining face keep 0.27 µB, of both signs, when it's bare, and 0.02 to 0.27 µB, of both signs, in the joined cell", "spin on the dangling bonds of its joining face lowers C's bare slab by 0.54 J/m², once it's relaxed again", "starting the dangling bonds with spin lowers the joined cell by 0.24 J/m², once it's relaxed again"], "notes_on_the_results": {"warnings": ["Alone, the slab of C has states deep in its gap, as a face that isn't fully reconstructed does. Its bare levels, the dipole and the work may therefore be far from a real surface's, and so may the line-up where the crystals hardly bond.", "The dangling bonds' spins were started only in the collinear ways that the method names, on structures that were found without them. r²SCAN often favours magnetism too much, and the real face may have none.", "The comparison with measurements had no search of the whole zone, and took every spin–orbit shift from r²SCAN, so it doesn't test how the edges of Pb₃O₄ are found here."]}, "run_times": ["structure search with the learned potential PET-MAD and D3 (145 atoms): 612 s on 16 vCPUs (AMD EPYC).", "r²SCAN+rVV10 potentials and edges of a bulk crystal in our DFT code, 2 runs (2 to 14 atoms): 7 to 8 s each on 16 vCPUs (AMD EPYC).", "HSE06 band edges of a bulk crystal in our DFT code, 2 runs (2 to 14 atoms): 4 to 11 s each on 16 vCPUs (AMD EPYC, Intel Xeon).", "r²SCAN+rVV10 relaxation of a slab in our DFT code, 3 runs (49 to 145 atoms): 82 to 871 s each on 16 vCPUs (Intel Xeon).", "r²SCAN+rVV10 single point of a slab in our DFT code, 3 runs (49 to 145 atoms): 30 to 123 s each on 16 vCPUs (Intel Xeon).", "r²SCAN+rVV10 single point of a slab, from further starts of its spins, in our DFT code, 4 runs (96 to 145 atoms): 41 to 466 s each on 16 vCPUs (AMD EPYC, Intel Xeon).", "r²SCAN+rVV10 relaxation of a slab, from further starts of its spins, in our DFT code, 3 runs (96 to 145 atoms): 283 to 1,582 s each on 16 vCPUs (AMD EPYC).", "HSE06 band edges of Pb₃O₄, at listed points and over the zone, in our DFT code (14 atoms): 12 s on 16 vCPUs (AMD EPYC).", "HSE06 band edges of Pb₃O₄ over the zone, without and with spin–orbit coupling, each started from r²SCAN, in our DFT code (14 atoms): 96 s on 16 vCPUs (Intel Xeon).", "HSE06 band edges of C, at listed points and over the zone, in our DFT code (2 atoms): 6 s on 16 vCPUs (AMD EPYC)."]}